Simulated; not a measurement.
{"formula": "SrCaBiCmO6", "space_group": "P-1", "property": "effective masses", "method": {"name": "r²SCAN without spin–orbit coupling or phonons, as the bare bands' conductivity masses, averaged over each edge's carriers at 300 K", "program": "The DFT code and BoltzTraP2 26.3.1"}, "notes": ["A carrier's mass is the harmonic mean over directions.", "The distance to the next band is the least at one k-point, among the states within 0.1 eV of the edge.", "The moments are held in their order, which a real crystal may have lost at 300 K. Another order, even of nearly the same energy, can halve or double a heavy mass.", "Values are capped at 50 mₑ. A heavier mass is only rough, and the interpolation's noise can make it far too light.", "In reality an actinide's 5f bands are much changed by spin–orbit coupling and by correlation, which are left out, so the figures for any edge that is made of them are only a rough guide.", "The remaining notes are on the crystal's structure and ground state.", "Nearly all the compounds of Cm from which the hull is built are copies of like elements' compounds, so a missing competing phase is likelier than usual.", "The ground state's band edges weren't searched for again with spin–orbit coupling, so its gap with that may be too wide. The ground state's two gaps alone don't show whether spin–orbit coupling has inverted the bands.", "The gap in r²SCAN is typically 20 to 30% too narrow, by our tests.", "With spin–orbit coupling a gap in r²SCAN is usually too narrow, unless the bands are inverted, so it needn't be nearer the real one than the gap without.", "r²SCAN can choose the wrong magnetic order, or give one to a crystal that really has none."], "caution": "Some of these results are doubtful; see the notes after them.", "values": {"electron_mass_mₑ": 0.6, "electron_masses_by_direction_mₑ": {"at 17° from b": 0.51, "at 11° from [10−1]": 0.64, "at 20° from [101]": 0.7}, "electron_density_of_states_mass_mₑ": 0.59, "effective_density_of_conduction_states_at_300_K_per_cm3": 1.1e+19, "distance_to_the_next_conduction_band_of_its_spin_eV": 0.08, "hole_mass_mₑ": 9.6, "hole_masses_by_direction_mₑ": {"at 4° from [110]": 5.4, "at 6° from [1−10]": 8.9, "along c": "over 50"}, "hole_density_of_states_mass_mₑ": 8.8, "effective_density_of_valence_states_at_300_K_per_cm3": 6.6e+20, "distance_to_the_next_valence_band_of_its_spin_eV": 0.01}, "structure": {"cell": {"a": 5.844, "b": 6.054, "c": 8.418, "alpha": 90.05, "beta": 89.82, "gamma": 89.89}, "sites": [["Sr", "2i", 0.0112, 0.5529, 0.7482], ["Ca", "2i", 0.4855, 0.0489, 0.7512], ["Bi", "1a", 0, 0, 0], ["Bi", "1h", 0.5, 0.5, 0.5], ["Cm", "1b", 0, 0, 0.5], ["Cm", "1e", 0.5, 0.5, 0], ["O", "2i", 0.125, 0.0382, 0.2365], ["O", "2i", 0.1839, 0.2878, 0.9406], ["O", "2i", 0.2038, 0.3143, 0.5464], ["O", "2i", 0.2927, 0.814, 0.9354], ["O", "2i", 0.3224, 0.7942, 0.5684], ["O", "2i", 0.3992, 0.566, 0.2627]], "relaxed_in": "r²SCAN", "starting_structure": "a guess, made by putting other elements into another crystal's structure, with its cell estimated from like compounds, by learned potentials and a fit to DFT's volumes"}, "ground_state": {"method": "r²SCAN", "program": "dft", "energy_above_hull_meV_per_atom": 17, "magnetic_order": "antiferromagnetic"}, "notes_on_the_results": {"notes": ["Holes: 5.40 mₑ at 4° from [110], 8.89 at 6° from [1−10] and 73 along c, with a harmonic mean of 9.64. Their density-of-states mass, with all bands and valleys, is 8.81 mₑ. At the edge's own wavevector, the next band of its spin lies 0.04 eV lower. Among the states within 0.1 eV of the edge, that vertical distance falls to about 0.01 eV.", "The gap of these bands, 1.33 eV, is well under HSE06's, 2.58, so their edges may be other states than the real ones, or have other shapes.", "The magnetic cell is twice as large as the crystal's primitive cell. That folds the bands, so the next band can be the same one, brought from another wavevector."], "on_the_method": {"known_error": "We have no test on magnets or on bands as narrow as its holes', whose masses depend strongly on the functional, and whose real carriers often hop as small polarons."}}, "run_times": {"this_property": ["r²SCAN single point with band energies, 8 runs (40 atoms, 84 k-points, spin-polarised): from 6.0 min (bands at 51 k-points) to 51 min (bands at 160 k-points) on 16 vCPUs (Intel Xeon), summing to 2.7 h.", "BoltzTraP2, band interpolation and Boltzmann transport (40 atoms, 20 bands, 576 irreducible k-points): 7 s on 4 vCPUs (AMD EPYC).", "Together these used 43 vCPU-hours."]}}